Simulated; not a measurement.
{"series": "Pairs of an interstitial N with a defect between the sites in wurtzite AlN, at the charge 0", "what_changes": "the partner", "about": "These values are gathered from the members' own records, and the series may have further members that aren't given here. A pair of members is compared in the methods that have both. The methods disagree on it if two put it in opposite orders, each by more than any stated margin, and it's otherwise too close to tell if one is within that margin. Signs are counted likewise. A percentage is null where the mean size is within the margin. Agreement between methods doesn't show that they're right.", "quantities": [{"quantity": "the relaxation volume, in Å³", "methods_and_checks": ["Plane-wave PAW DFT, from supercells' stresses, with each method on its own lattice. Against measurements, and as a share of their mean size, HSE06 missed the volumes of 12 dopants in Si, Ge, GaAs and diamond by 20% on average, the pressure shifts of 16 levels in Si, Ge, GaAs and InP by 19%, and the traceless dipoles of 6 defects in Si and diamond by 26%, with every clear sign right. Most of those levels' shifts are largely the band's own. No other host was checked, and so no oxide or nitride."], "members": [{"member": "an interstitial H", "HSE06": 11.9, "DD-r²SCAN": 11.7, "r²SCAN": 12.0}, {"member": "an interstitial N", "HSE06": 17.9, "DD-r²SCAN": 17.7, "r²SCAN": 18.2}], "agreement": {"margin": 0.7, "all methods": {"on_each_member's_sign": {"agree": 2, "disagree": 0}, "on_each_pair's_order": {"agree": 1, "disagree": 0}}, "DD-r²SCAN against HSE06": {"on_each_member's_sign": {"agree": 2, "disagree": 0}, "on_each_pair's_order": {"agree": 1, "disagree": 0}, "mean_difference": -0.2, "mean_absolute_difference_as_percent_of_the_mean_size": 1.3, "mean_absolute_difference_in_changes_between_members_as_percent_of_their_mean_size": 0.0}, "r²SCAN against HSE06": {"on_each_member's_sign": {"agree": 2, "disagree": 0}, "on_each_pair's_order": {"agree": 1, "disagree": 0}, "mean_difference": 0.2, "mean_absolute_difference_as_percent_of_the_mean_size": 1.3, "mean_absolute_difference_in_changes_between_members_as_percent_of_their_mean_size": 3.3}}}]}